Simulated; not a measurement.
{"material": "P4₂/m PdS(001) on Fm-3m PbSe(100)", "family": "junctions of semiconductors and insulators", "design": {"substrate": "PbSe", "film": "PdS", "fit": 1}, "method": "One abrupt interface between two stoichiometric slabs in vacuum, at 0 K, with the film strained to the substrate. Indices are on the axes of each space group's standard setting. Each crystal was relaxed beforehand in r²SCAN+rVV10 in VASP. The learned potential PET-MAD ranked its faces and endings, and with D3 chose the arrangement, and but for magnetic metals and some other magnets set the film's thinning and inner displacements and each slab's far face, which DFT holds as they are. r²SCAN+rVV10 in our DFT code (PAW, 480 eV, dipole correction) relaxed up to 6 Å on each side of the interface, and the same atoms of each slab alone, for up to three pairs of endings. The values are those of the pair with the highest work of separation less the cost of its two cuts, which is the potential's less what the bare slabs gain in DFT. Band edges are those of the unstrained bulk crystals in HSE06, plus any spin–orbit shift, lined up by the atoms' potentials in each slab's middle, and followed to the interface along any field there. The spin–orbit shifts of PbSe and PdS are HSE06's own, on that build. They're how far the whole zone's edges move, against the mean potential, when the coupling is turned on.", "check_against_measurements": {"summary": "The valence offsets were compared with published measurements on 103 pairs, whatever face was measured, and the conduction offsets on 40, many of them derived from measured gaps. They were 0.91 and 0.93 eV off (root mean square). Half of the valence offsets were within 0.38 eV, but 19 missed by over 1 eV, and the worst by 3.9 eV. Sorted afterwards, those with a face that is said to be made neutral by a partly filled plane, or with a warning of a field, did no better than predicting no change, and those with a gap of over 6 eV were about 1.2 eV off. The work and the dipole are unchecked. About a fifth of the library was added after this comparison: most of its magnets, ordered alloys and semimetals, every crystal of over 24 atoms, and those with Pr, Nd or a noble gas.", "properties": {"valence offset": {"bar": "missed, with a mean error in a change of 0.92 eV, against a bar of 0.35 and 1.76 for predicting no change", "least_change_taken_as_resolved": "0.95 eV"}, "conduction offset": {"bar": "missed, with a mean error in a change of 0.70 eV, against a bar of 0.35 and 1.42 for predicting no change", "least_change_taken_as_resolved": "0.95 eV"}}}, "known_limit": "Our DFT code often warns that a k-mesh, which is shifted off Γ, lacks the crystal's symmetry. For 107 bulk crystals with that warning, the HSE06 gaps were within 0.1 eV of VASP's. Its effect on the slabs is untested.", "warnings": ["Nothing tests how far the two crystals would react in time, or whether this interface could be grown. Other faces, endings or oxygen contents can give very different values."], "caution": "Some of these results are doubtful; see the notes after them.", "substrate": {"formula": "PbSe", "space_group": "Fm-3m", "lattice_lengths_A": [6.145, 6.145, 6.145], "face": "(100)", "cells_in_the_ending": 1, "outer_planes_before_relaxing": "PbSe, PbSe at 3.1 Å", "on_the_relaxed_bare_face": "each element's outermost atom lies at a depth of 0.0 Å for Se and 0.0 Å for Pb", "hse06_gap_eV": 0.15, "r2scan_rvv10_gap_without_spin_orbit_coupling_eV": 0.57, "spin_orbit_coupling_included": true, "bare_ionisation_energy_eV": 4.46, "bare_electron_affinity_eV": 4.3}, "film": {"formula": "PdS", "space_group": "P4_2/m", "lattice_lengths_A": [6.448, 6.448, 6.615], "face": "(001)", "cells_in_the_ending": 2, "outer_planes_before_relaxing": "Pd₃, Pd₂S₈ at 1.7 Å", "on_the_relaxed_bare_face": "each element's outermost atom lies at a depth of 0.0 Å for Pd and 1.4 Å for S", "note": "The lattice lengths are the unstrained crystal's, and the bare levels the strained film's.", "hse06_gap_eV": 0.86, "r2scan_rvv10_gap_without_spin_orbit_coupling_eV": 0.17, "spin_orbit_coupling_included": true, "bare_ionisation_energy_eV": 5.53, "bare_electron_affinity_eV": 4.67}, "fit": "2 cells of PdS(001) on 4 of PbSe(100), with [1-10] along [011], in 75.5 Å² and 176 atoms; the film is strained by −4.7% and −4.7% in the plane and +5.1% along its normal", "values": {"valence_offset_eV": -0.85, "conduction_offset_eV": -0.14, "work_of_separation_J_per_m2": 0.95, "shortest_distance_across_A": 2.44, "interface_dipole_eV": 0.22, "alignment": "between types I and II, as the two conduction edges are nearly level"}, "standard_errors": {"valence_offset_eV": 0.2, "conduction_offset_eV": 0.2, "interface_dipole_eV": 0.2}, "definitions": {"valence_offset_eV": "The film's valence edge less the substrate's.", "conduction_offset_eV": "The film's conduction edge less the substrate's.", "work_of_separation_J_per_m2": "The energy to part the interface into two relaxed slabs, with the film still strained.", "shortest_distance_across_A": "The shortest distance between an atom of the substrate and one of the film.", "interface_dipole_eV": "How far joining raises the film's levels against the substrate's, from where a common vacuum level puts them.", "standard_errors": "Rough allowances for tied endings, a field in a slab, charge in r²SCAN's bands or a semimetal's gap on the k-mesh. They aren't statistical, and leave out the method's own error."}, "search": ["the learned potential PET-MAD, with D3's dispersion, relaxed 32 placings, and has a work of separation of 0.94 J/m² for this one", "PbSe ends, before relaxing and in one cell of its face, in PbSe, PbSe at 3.1 Å", "PdS(001) is made neutral by a partly filled outer plane, and ends, before relaxing and in 2 cells of its face, in Pd₃, Pd₂S₈ at 1.7 Å"], "other_endings": [], "bonding": "shortest distance across 2.44 Å (Pd–Se, the film's atom first); contacts within 1.17 times their covalent radii and 0.7 Å of both atoms' shortest: Pd–Se 5.3 per nm² at 2.44–2.62 Å, Pd–Pb 6.6 per nm² at 2.73–3.11 Å, S–Pb 2.6 per nm² at 2.77–2.81 Å", "structure": {"cell_A": [[8.69, 0.0, 0.0], [0.0, 8.69, 0.0], [0.0, 0.0, 61.44]], "symbols": "Pb Se Pb Se Pb Se Pb Se Pb Se Pb Se Pb Se Pb Se Pb Se Pb Se Pb Se Pb Se Pb Se Pb Se Pb Se Pb Se Pb Se Pb Se Pb Se Pb Se Pb Se Pb Se Pb Se Pb Se Pb Se Pb Se Pb Se Pb Se Pb Se Pb Se Pb Se Pb Se Pd Pd Pd S S S S Pd Pd S S S S Pd Pd Pd Pd Pd Pd S S S S Pd Pd S S S S Pd Pd Pd Pd Pd Pd S S S S Pd Pd S S S S Pd Pd Pd Pd Pd Pd S S S S Pd Pd S S S S Pd Pd Pd Pd Pd Pd S S S S Pd Pd S S S S Pd Pd Pd Pd Pd Pd S S S S Pd Pd S S S S Pd Pd Pd Pd Pd Pd S S S S Pd Pd S S S S Pd Pd Pd", "substrate_atoms": 64, "positions_from_the_learned_potential_A": [[2.17, 2.17, 6.98], [8.69, 8.68, 6.96], [8.69, 8.69, 9.86], [2.17, 2.17, 9.87], [2.17, 2.17, 13.07], [0.0, 0.0, 13.07], [0.0, 0.0, 16.14], [2.17, 2.17, 16.14], [2.17, 2.17, 19.21], [0.0, 0.0, 19.21], [0.0, 0.0, 22.29], [2.17, 2.17, 22.29], [2.12, 2.17, 25.54], [0.02, 8.64, 25.48], [0.07, 8.54, 28.57], [2.04, 2.16, 28.5], [2.17, 6.52, 6.98], [8.69, 4.34, 6.96], [8.69, 4.34, 9.86], [2.17, 6.51, 9.87], [2.17, 6.52, 13.07], [0.0, 4.35, 13.07], [0.0, 4.35, 16.14], [2.17, 6.52, 16.14], [2.17, 6.52, 19.21], [0.0, 4.35, 19.21], [0.0, 4.35, 22.29], [2.17, 6.52, 22.29], [2.19, 6.55, 25.28], [0.0, 4.36, 25.28], [0.04, 4.79, 28.2], [2.65, 6.61, 28.2], [6.51, 2.17, 6.98], [4.34, 8.68, 6.96], [4.34, 8.69, 9.86], [6.51, 2.17, 9.87], [6.52, 2.17, 13.07], [4.35, 0.0, 13.07], [4.35, 0.0, 16.14], [6.52, 2.17, 16.14], [6.52, 2.17, 19.21], [4.35, 0.0, 19.21], [4.35, 0.0, 22.29], [6.52, 2.17, 22.29], [6.43, 2.18, 25.33], [4.33, 0.03, 25.29], [4.59, 8.3, 29.62], [7.04, 2.28, 28.33], [6.51, 6.52, 6.98], [4.34, 4.34, 6.96], [4.34, 4.34, 9.86], [6.51, 6.51, 9.87], [6.52, 6.52, 13.07], [4.35, 4.35, 13.07], [4.35, 4.35, 16.14], [6.52, 6.52, 16.14], [6.52, 6.52, 19.21], [4.35, 4.35, 19.21], [4.35, 4.35, 22.29], [6.52, 6.52, 22.29], [6.35, 6.55, 25.47], [4.34, 4.29, 25.3], [4.11, 4.17, 29.29], [6.4, 6.42, 28.37], [6.66, 1.1, 53.44], [4.2, 3.38, 54.48], [2.25, 5.55, 53.43], [0.07, 0.26, 53.0], [4.47, 1.75, 53.0], [4.45, 4.93, 52.93], [0.14, 6.41, 53.02], [6.7, 5.55, 52.92], [2.21, 1.11, 52.94], [7.19, 3.3, 52.69], [6.07, 7.71, 52.62], [2.84, 7.65, 52.63], [1.7, 3.37, 52.67], [4.45, 7.68, 51.0], [7.56, 8.6, 50.97], [5.66, 2.43, 51.02], [0.09, 3.33, 51.05], [3.22, 4.24, 50.99], [1.33, 6.76, 50.98], [6.09, 7.72, 49.41], [7.13, 3.29, 49.45], [1.73, 3.38, 49.44], [2.79, 7.64, 49.42], [6.61, 5.5, 49.27], [2.27, 1.17, 49.27], [4.49, 1.68, 49.13], [0.05, 0.65, 49.11], [0.14, 6.02, 49.12], [4.39, 4.99, 49.12], [0.1, 7.68, 47.54], [7.76, 2.08, 47.54], [5.45, 0.25, 47.54], [4.44, 3.34, 47.54], [3.42, 6.42, 47.54], [1.1, 4.6, 47.54], [0.04, 0.66, 45.96], [4.48, 1.67, 45.96], [4.39, 5.0, 45.96], [0.14, 6.01, 45.96], [6.6, 5.51, 45.8], [2.26, 1.16, 45.8], [7.11, 3.29, 45.64], [6.1, 7.73, 45.64], [2.76, 7.63, 45.64], [1.75, 3.39, 45.64], [4.43, 7.68, 44.06], [7.52, 0.0, 44.06], [5.69, 2.32, 44.06], [0.09, 3.34, 44.06], [3.17, 4.35, 44.06], [1.35, 6.66, 44.06], [6.1, 7.73, 42.48], [7.11, 3.29, 42.48], [1.76, 3.39, 42.48], [2.76, 7.63, 42.48], [6.61, 5.51, 42.32], [2.26, 1.16, 42.32], [4.48, 1.67, 42.17], [0.04, 0.66, 42.17], [0.14, 6.01, 42.17], [4.39, 5.0, 42.17], [0.1, 7.68, 40.58], [7.76, 2.08, 40.59], [5.45, 0.25, 40.58], [4.44, 3.34, 40.58], [3.42, 6.42, 40.59], [1.1, 4.6, 40.58], [0.04, 0.66, 39.0], [4.48, 1.67, 39.0], [4.39, 5.0, 39.0], [0.14, 6.01, 39.0], [6.6, 5.51, 38.84], [2.26, 1.16, 38.84], [7.11, 3.29, 38.69], [6.1, 7.73, 38.69], [2.76, 7.63, 38.69], [1.75, 3.39, 38.69], [4.43, 7.68, 37.11], [7.52, 0.0, 37.11], [5.69, 2.32, 37.11], [0.09, 3.34, 37.11], [3.17, 4.35, 37.11], [1.35, 6.66, 37.11], [6.11, 7.71, 35.56], [7.11, 3.28, 35.52], [1.75, 3.37, 35.54], [2.76, 7.63, 35.52], [6.61, 5.5, 35.38], [2.25, 1.16, 35.39], [4.46, 1.68, 35.24], [0.03, 0.65, 35.2], [0.15, 5.99, 35.22], [4.38, 5.04, 35.21], [0.1, 7.67, 33.64], [7.77, 2.06, 33.61], [5.4, 0.2, 33.69], [4.42, 3.36, 33.66], [3.43, 6.45, 33.59], [1.06, 4.53, 33.62], [8.65, 0.59, 31.99], [4.42, 1.64, 32.18], [4.39, 5.0, 32.03], [0.13, 5.98, 32.1], [6.61, 5.5, 31.9], [2.19, 1.11, 31.93], [7.17, 3.28, 31.67], [6.14, 7.73, 31.81], [2.78, 7.6, 31.62], [1.77, 3.37, 31.7], [5.7, 2.0, 30.35], [0.17, 2.82, 30.13], [1.36, 6.33, 30.25]], "relaxed_positions_A": [[2.17, 2.17, 6.98], [8.69, 8.68, 6.96], [8.69, 8.69, 9.86], [2.17, 2.17, 9.87], [2.17, 2.17, 13.07], [0.0, 0.0, 13.07], [0.0, 0.0, 16.14], [2.17, 2.17, 16.14], [2.17, 2.17, 19.21], [0.0, 0.0, 19.21], [0.0, 0.0, 22.29], [2.17, 2.17, 22.29], [2.16, 2.18, 25.5], [0.03, 8.62, 25.49], [0.11, 8.62, 28.5], [2.08, 2.19, 28.5], [2.17, 6.52, 6.98], [8.69, 4.34, 6.96], [8.69, 4.34, 9.86], [2.17, 6.51, 9.87], [2.17, 6.52, 13.07], [0.0, 4.35, 13.07], [0.0, 4.35, 16.14], [2.17, 6.52, 16.14], [2.17, 6.52, 19.21], [0.0, 4.35, 19.21], [0.0, 4.35, 22.29], [2.17, 6.52, 22.29], [2.21, 6.56, 25.24], [0.01, 4.36, 25.33], [0.06, 4.82, 28.18], [2.71, 6.67, 28.21], [6.51, 2.17, 6.98], [4.34, 8.68, 6.96], [4.34, 8.69, 9.86], [6.51, 2.17, 9.87], [6.52, 2.17, 13.07], [4.35, 0.0, 13.07], [4.35, 0.0, 16.14], [6.52, 2.17, 16.14], [6.52, 2.17, 19.21], [4.35, 0.0, 19.21], [4.35, 0.0, 22.29], [6.52, 2.17, 22.29], [6.42, 2.17, 25.27], [4.34, 0.03, 25.32], [4.62, 8.32, 29.57], [7.06, 2.34, 28.31], [6.51, 6.52, 6.98], [4.34, 4.34, 6.96], [4.34, 4.34, 9.86], [6.51, 6.51, 9.87], [6.52, 6.52, 13.07], [4.35, 4.35, 13.07], [4.35, 4.35, 16.14], [6.52, 6.52, 16.14], [6.52, 6.52, 19.21], [4.35, 4.35, 19.21], [4.35, 4.35, 22.29], [6.52, 6.52, 22.29], [6.36, 6.56, 25.42], [4.36, 4.28, 25.42], [4.24, 4.26, 29.09], [6.39, 6.43, 28.34], [6.65, 1.1, 53.4], [4.18, 3.38, 54.44], [2.24, 5.56, 53.39], [0.06, 0.26, 52.96], [4.46, 1.75, 52.96], [4.43, 4.93, 52.89], [0.13, 6.41, 52.98], [6.68, 5.55, 52.88], [2.2, 1.11, 52.9], [7.17, 3.3, 52.65], [6.06, 7.71, 52.58], [2.83, 7.65, 52.59], [1.69, 3.37, 52.63], [4.43, 7.69, 50.96], [7.54, 8.6, 50.93], [5.64, 2.43, 50.98], [0.07, 3.33, 51.01], [3.2, 4.24, 50.95], [1.32, 6.76, 50.94], [6.08, 7.72, 49.37], [7.11, 3.29, 49.41], [1.72, 3.38, 49.4], [2.78, 7.64, 49.38], [6.59, 5.5, 49.23], [2.26, 1.17, 49.23], [4.48, 1.68, 49.09], [0.04, 0.66, 49.07], [0.12, 6.02, 49.08], [4.37, 4.99, 49.08], [0.08, 7.68, 47.5], [7.75, 2.08, 47.5], [5.43, 0.25, 47.5], [4.43, 3.34, 47.5], [3.4, 6.42, 47.5], [1.09, 4.6, 47.5], [0.03, 0.66, 45.92], [4.47, 1.67, 45.92], [4.37, 5.0, 45.92], [0.12, 6.01, 45.92], [6.59, 5.51, 45.76], [2.25, 1.16, 45.76], [7.1, 3.29, 45.6], [6.09, 7.73, 45.6], [2.75, 7.63, 45.6], [1.74, 3.39, 45.6], [4.42, 7.68, 44.02], [7.51, 0.0, 44.02], [5.68, 2.32, 44.02], [0.07, 3.34, 44.02], [3.16, 4.35, 44.02], [1.33, 6.66, 44.02], [6.09, 7.73, 42.44], [7.09, 3.29, 42.44], [1.74, 3.39, 42.44], [2.75, 7.63, 42.44], [6.59, 5.51, 42.28], [2.25, 1.17, 42.28], [4.47, 1.67, 42.13], [0.03, 0.66, 42.13], [0.12, 6.01, 42.13], [4.37, 5.0, 42.13], [0.08, 7.68, 40.55], [7.75, 2.08, 40.55], [5.43, 0.25, 40.54], [4.43, 3.34, 40.55], [3.4, 6.42, 40.55], [1.09, 4.6, 40.54], [0.03, 0.66, 38.97], [4.47, 1.67, 38.96], [4.37, 5.0, 38.97], [0.12, 6.01, 38.96], [6.59, 5.51, 38.81], [2.25, 1.16, 38.81], [7.1, 3.29, 38.65], [6.09, 7.73, 38.65], [2.75, 7.63, 38.65], [1.74, 3.39, 38.65], [4.42, 7.68, 37.07], [7.51, 0.0, 37.07], [5.68, 2.32, 37.07], [0.07, 3.34, 37.07], [3.16, 4.35, 37.07], [1.33, 6.66, 37.07], [6.1, 7.7, 35.51], [7.09, 3.27, 35.48], [1.75, 3.36, 35.5], [2.74, 7.61, 35.47], [6.59, 5.49, 35.36], [2.24, 1.15, 35.35], [4.46, 1.67, 35.21], [0.02, 0.65, 35.17], [0.13, 5.98, 35.2], [4.36, 5.03, 35.17], [0.09, 7.65, 33.63], [7.76, 2.05, 33.58], [5.37, 0.18, 33.65], [4.4, 3.35, 33.62], [3.43, 6.43, 33.54], [1.05, 4.52, 33.6], [8.64, 0.59, 31.98], [4.42, 1.62, 32.15], [4.36, 4.99, 31.96], [0.12, 5.97, 32.08], [6.58, 5.48, 31.87], [2.17, 1.08, 31.93], [7.17, 3.27, 31.64], [6.15, 7.72, 31.8], [2.78, 7.59, 31.57], [1.78, 3.35, 31.72], [5.7, 2.02, 30.32], [0.18, 2.85, 30.12], [1.35, 6.34, 30.22]], "largest_force_eV_per_A": 0.043}, "notes_on_the_results": {"warnings": ["Spin–orbit coupling may close or invert PbSe's gap, so its edges may be out by a few tenths of an eV.", "Alone, the slab of PdS has states deep in its gap, as a face that isn't fully reconstructed does. Its bare levels, the dipole and the work may therefore be far from a real surface's, and so may the line-up where the crystals hardly bond.", "In r²SCAN's narrower gaps the two crystals' bands overlap, so charge that passes between them may make the offsets too small.", "The joined cell has rearranged, moving an atom of Pb in PbSe by 1.2 Å, and another search could end elsewhere.", "Alone, the slab of PdS has rearranged, moving an atom of Pd by 1.8 Å. Its bare levels are that slab's, and the work is measured against it.", "The comparison with measurements had no search of the whole zone, and took every spin–orbit shift from r²SCAN, so it doesn't test how the edges of PbSe and PdS are found here."]}, "run_times": ["structure search with the learned potential PET-MAD and D3 (176 atoms): 257 s on 16 vCPUs (Intel Xeon).", "r²SCAN+rVV10 potentials and edges of a bulk crystal in our DFT code, 2 runs (2 to 16 atoms): 4 to 8 s each on 16 vCPUs (AMD EPYC, Intel Xeon).", "HSE06 band edges of a bulk crystal in our DFT code, 2 runs (2 to 16 atoms): 6 to 10 s each on 16 vCPUs (AMD EPYC).", "r²SCAN+rVV10 relaxation of a slab in our DFT code, 3 runs (64 to 176 atoms): 78 to 1,136 s each on 16 vCPUs (Intel Xeon).", "r²SCAN+rVV10 single point of a slab in our DFT code (176 atoms): 538 s on 60 vCPUs (Intel Xeon).", "r²SCAN+rVV10 single point of a slab in our DFT code, 2 runs (64 to 112 atoms): 47 to 308 s each on 16 vCPUs (AMD EPYC, Intel Xeon).", "HSE06 band edges of PbSe, at listed points and over the zone, in our DFT code (2 atoms): 9 s on 16 vCPUs (Intel Xeon).", "HSE06 band edges of PbSe over the zone, without and with spin–orbit coupling, each started from r²SCAN, in our DFT code (2 atoms): 41 s on 16 vCPUs (Intel Xeon).", "HSE06 band edges of PdS, at listed points and over the zone, in our DFT code (16 atoms): 17 s on 16 vCPUs (AMD EPYC).", "HSE06 band edges of PdS over the zone, without and with spin–orbit coupling, each started from r²SCAN, in our DFT code (16 atoms): 140 s on 16 vCPUs (Intel Xeon)."]}